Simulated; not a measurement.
{"series": "Diffusion of P along the (10-11)[1-210] symmetric tilt boundary of metals", "what_changes": "the host", "about": "These values are gathered from the members' own records, and the series may have further members that aren't given here. A pair of members is compared in the methods that have both. The methods disagree on it if two put it in opposite orders, each by more than any stated margin, and it's otherwise too close to tell if one is within that margin. Signs are counted likewise. A percentage is null where the mean size is within the margin. Agreement between methods doesn't show that they're right.", "quantities": [{"quantity": "activation energy in the easiest direction, in eV", "methods_and_checks": [{"for": ["Co (hcp)"], "about": "Each activation energy counts from the lowest state in its own cell, so a boundary that binds the mover can have a higher one than the crystal and still carry more. H, B, C, N and O were made to travel only as interstitials. This sort missed its lab check, of activation energies in metals. Differences between guests in one metal were off by 0.41 eV, or 148% of their measured size. Differences between metals' self-diffusion were off by 0.50 eV, or 54% of their measured size. Most guests' measurements are of the triple product, which includes segregation, and were compared with the route's top over the guest in the perfect crystal. The median of three of our higher-energy boundaries stood for a polycrystal. Each was taken in its easiest direction, though a real polycrystal needs the harder ones too."}, {"for": ["Ru (hcp)"], "about": "r²SCAN forms and saddles in the DFT code, from a learned potential's search, with the other methods as single points on those structures, scaled to their own lattices. They're at 0 K, with one defect in a small periodic cell. Each activation energy counts from the lowest state in its own cell, so a boundary that binds the mover can have a higher one than the crystal and still carry more. H, B, C, N and O were made to travel only as interstitials. This sort missed its lab check, of activation energies in metals. Differences between guests in one metal were off by 0.41 eV, or 148% of their measured size. Differences between metals' self-diffusion were off by 0.50 eV, or 54% of their measured size. Most guests' measurements are of the triple product, which includes segregation, and were compared with the route's top over the guest in the perfect crystal. The median of three of our higher-energy boundaries stood for a polycrystal. Each was taken in its easiest direction, though a real polycrystal needs the harder ones too."}], "members": [{"member": "Co (hcp)"}, {"member": "Ru (hcp)", "r²SCAN": 3.32, "PBEsol": 3.61, "RPBE": 3.03}]}, {"quantity": "segregation energy of the lowest state, in eV (negative where it's bound)", "methods_and_checks": [{"for": ["Co (hcp)"], "about": "Each activation energy counts from the lowest state in its own cell, so a boundary that binds the mover can have a higher one than the crystal and still carry more. H, B, C, N and O were made to travel only as interstitials. This sort missed its lab check, of activation energies in metals. Differences between guests in one metal were off by 0.41 eV, or 148% of their measured size. Differences between metals' self-diffusion were off by 0.50 eV, or 54% of their measured size. Most guests' measurements are of the triple product, which includes segregation, and were compared with the route's top over the guest in the perfect crystal. The median of three of our higher-energy boundaries stood for a polycrystal. Each was taken in its easiest direction, though a real polycrystal needs the harder ones too."}, {"for": ["Ru (hcp)"], "about": "r²SCAN forms and saddles in the DFT code, from a learned potential's search, with the other methods as single points on those structures, scaled to their own lattices. They're at 0 K, with one defect in a small periodic cell. Each activation energy counts from the lowest state in its own cell, so a boundary that binds the mover can have a higher one than the crystal and still carry more. H, B, C, N and O were made to travel only as interstitials. This sort missed its lab check, of activation energies in metals. Differences between guests in one metal were off by 0.41 eV, or 148% of their measured size. Differences between metals' self-diffusion were off by 0.50 eV, or 54% of their measured size. Most guests' measurements are of the triple product, which includes segregation, and were compared with the route's top over the guest in the perfect crystal. The median of three of our higher-energy boundaries stood for a polycrystal. Each was taken in its easiest direction, though a real polycrystal needs the harder ones too."}], "members": [{"member": "Co (hcp)"}, {"member": "Ru (hcp)", "r²SCAN": -1.13, "PBEsol": -1.14, "RPBE": -1.06}]}, {"quantity": "activation energy in the easiest direction less the perfect crystal's, in eV", "methods_and_checks": [{"for": ["Co (hcp)"], "about": "Each activation energy counts from the lowest state in its own cell, so a boundary that binds the mover can have a higher one than the crystal and still carry more. H, B, C, N and O were made to travel only as interstitials. This sort missed its lab check, of activation energies in metals. Differences between guests in one metal were off by 0.41 eV, or 148% of their measured size. Differences between metals' self-diffusion were off by 0.50 eV, or 54% of their measured size. Most guests' measurements are of the triple product, which includes segregation, and were compared with the route's top over the guest in the perfect crystal. The median of three of our higher-energy boundaries stood for a polycrystal. Each was taken in its easiest direction, though a real polycrystal needs the harder ones too."}, {"for": ["Ru (hcp)"], "about": "r²SCAN forms and saddles in the DFT code, from a learned potential's search, with the other methods as single points on those structures, scaled to their own lattices. They're at 0 K, with one defect in a small periodic cell. Each activation energy counts from the lowest state in its own cell, so a boundary that binds the mover can have a higher one than the crystal and still carry more. H, B, C, N and O were made to travel only as interstitials. This sort missed its lab check, of activation energies in metals. Differences between guests in one metal were off by 0.41 eV, or 148% of their measured size. Differences between metals' self-diffusion were off by 0.50 eV, or 54% of their measured size. Most guests' measurements are of the triple product, which includes segregation, and were compared with the route's top over the guest in the perfect crystal. The median of three of our higher-energy boundaries stood for a polycrystal. Each was taken in its easiest direction, though a real polycrystal needs the harder ones too."}], "members": [{"member": "Co (hcp)"}, {"member": "Ru (hcp)", "r²SCAN": -0.3, "PBEsol": -0.35, "RPBE": -0.33}]}, {"quantity": "activation energy of that mover's dilute flux in the easiest direction less the perfect crystal's, in eV (with the segregation energy counted)", "methods_and_checks": [{"for": ["Co (hcp)"], "about": "Each activation energy counts from the lowest state in its own cell, so a boundary that binds the mover can have a higher one than the crystal and still carry more. H, B, C, N and O were made to travel only as interstitials. This sort missed its lab check, of activation energies in metals. Differences between guests in one metal were off by 0.41 eV, or 148% of their measured size. Differences between metals' self-diffusion were off by 0.50 eV, or 54% of their measured size. Most guests' measurements are of the triple product, which includes segregation, and were compared with the route's top over the guest in the perfect crystal. The median of three of our higher-energy boundaries stood for a polycrystal. Each was taken in its easiest direction, though a real polycrystal needs the harder ones too."}, {"for": ["Ru (hcp)"], "about": "r²SCAN forms and saddles in the DFT code, from a learned potential's search, with the other methods as single points on those structures, scaled to their own lattices. They're at 0 K, with one defect in a small periodic cell. Each activation energy counts from the lowest state in its own cell, so a boundary that binds the mover can have a higher one than the crystal and still carry more. H, B, C, N and O were made to travel only as interstitials. This sort missed its lab check, of activation energies in metals. Differences between guests in one metal were off by 0.41 eV, or 148% of their measured size. Differences between metals' self-diffusion were off by 0.50 eV, or 54% of their measured size. Most guests' measurements are of the triple product, which includes segregation, and were compared with the route's top over the guest in the perfect crystal. The median of three of our higher-energy boundaries stood for a polycrystal. Each was taken in its easiest direction, though a real polycrystal needs the harder ones too."}], "members": [{"member": "Co (hcp)"}, {"member": "Ru (hcp)", "r²SCAN": -1.43, "PBEsol": -1.48, "RPBE": -1.38}]}]}